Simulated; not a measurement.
{"formula": "TlCmW2O8", "space_group": "C2/c", "property": "Bader charges", "method": {"name": "r²SCAN, with Bader's analysis of the density", "program": "our DFT code", "known_error": "In our tests on over 100 crystals, our DFT code's and VASP's mean charges of an element differed by 0.01 e in the median, and by about 0.3 e at most, in perchlorates, where our DFT code's match a calculation with all the electrons."}, "notes": ["Sites are numbered by element in the order of the structure's list, and are given only where an element's atoms differ by 0.05 e or more.", "A Bader charge is not an oxidation state: in a salt it's usually smaller, and in an alloy it also counts how the atoms share the space.", "Our own script averages the atoms' charges, and gives any maximum of the density on a bond between two like atoms of a non-metal or metalloid to those atoms.", "The values leave out spin–orbit coupling.", "The remaining notes are on the crystal's structure and ground state.", "Rough estimates, from structures that learned potentials relaxed, put some other structures of this formula higher, and DFT didn't calculate them.", "Nearly all the compounds of Cm from which the hull is built are copies of like elements' compounds, so a missing competing phase is likelier than usual.", "In a wide-gap oxide of Ti, V, Nb, Ta, Mo or W, the gap in r²SCAN is typically 0 to 15% below the measured edge of absorption, by our tests.", "With spin–orbit coupling a gap in r²SCAN is usually too narrow, so it needn't be nearer the real one than the gap without.", "r²SCAN can choose the wrong magnetic order, or give one to a crystal that really has none."], "values": {"mean_charges_e": {"Tl": 0.85, "Cm": 2.25, "W": 3.07, "O": -1.15}, "charges_of_unlike_sites_e": {"O1": -1.24, "O2": -1.1, "O3": -1.11, "O4": -1.17}, "mean_basin_volumes_Å3": {"Tl": 26.1, "Cm": 16.6, "W": 9.2, "O": 13.2}}, "structure": {"cell": {"a": 10.827, "b": 10.652, "c": 7.61, "beta": 130.64}, "sites": [["Tl", "4e", 0, 0.2063, 0.25], ["Cm", "4e", 0, 0.7737, 0.25], ["W", "8f", 0.1937, 0.4993, 0.7329], ["O", "8f", 0.0248, 0.3944, 0.9747], ["O", "8f", 0.1315, 0.0779, 0.6903], ["O", "8f", 0.188, 0.4295, 0.4401], ["O", "8f", 0.2312, 0.1559, 0.1339]], "relaxed_in": "r²SCAN", "starting_structure": "a guess, made by putting other elements into another crystal's structure, with its cell estimated from like compounds, by learned potentials and a fit to DFT's volumes"}, "ground_state": {"method": "r²SCAN", "program": "our DFT code", "energy_above_hull_meV_per_atom": 0, "magnetic_order": "antiferromagnetic"}, "run_times": {"this_property": ["Our DFT code, r²SCAN single point with Bader charges (24 atoms, 5×5×5 k-mesh, spin-polarised): 2.0 min on 16 vCPUs (Intel Xeon)."]}}